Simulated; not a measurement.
{"series": "Defects between the sites in wurtzite GaN, at the charge +3", "what_changes": "the guest", "about": "These values are gathered from the members' own records, and the series may have further members that aren't given here. A pair of members is compared in the methods that have both. The methods disagree on it if two put it in opposite orders, each by more than any stated margin, and it's otherwise too close to tell if one is within that margin. Signs are counted likewise. A percentage is null where the mean size is within the margin. Agreement between methods doesn't show that they're right.", "quantities": [{"quantity": "the relaxation volume with the Fermi level tied to the conduction band's edge, in Å³", "methods_and_checks": ["Plane-wave PAW DFT, from supercells' stresses, with each method on its own lattice. Against measurements, and as a share of their mean size, HSE06 missed the volumes of 12 dopants in Si, Ge, GaAs and diamond by 20% on average, the pressure shifts of 16 levels in Si, Ge, GaAs and InP by 19%, and the traceless dipoles of 6 defects in Si and diamond by 26%, with every clear sign right. Most of those levels' shifts are largely the band's own. No other host was checked, and so no oxide or nitride."], "members": [{"member": "an interstitial Fe", "HSE06": 33.4, "DD-r²SCAN": 32.6, "r²SCAN": 32.9, "HSEsol": 31.9}, {"member": "an interstitial Ga", "HSE06": 33.5, "DD-r²SCAN": 32.6, "r²SCAN": 33.2}, {"member": "an interstitial Ir", "HSE06": 34.7, "DD-r²SCAN": 34.2, "r²SCAN": 34.8}, {"member": "an interstitial Mo", "HSE06": 37.2, "DD-r²SCAN": 36.9, "r²SCAN": 37.2}, {"member": "an interstitial Ta", "note": "The search met a lower arrangement of the same atoms, as another defect or with the host rebuilt, so this one is only metastable. At the charge +3 the added Ta has taken a site of Ga, and the atom between the sites is the Ga that it ousted."}, {"member": "an interstitial Ti", "HSE06": 34.7, "DD-r²SCAN": 34.2, "r²SCAN": 34.4}, {"member": "an interstitial W", "note": "At the charge +3 the added W has taken a site of Ga, and the atom between the sites is the Ga that it ousted."}]}]}